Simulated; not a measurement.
{"reaction": "V(N(CH3)2)4 + Si2H6 → V(N(CH3)2)3(SiH3) + SiH3N(CH3)2", "what": "Silylation in the gas: N(CH3)2 on V changes places with SiH3 on the Si of Si2H6.", "about": "One reaction of two uncharged molecules in the gas. The first is a precursor for atomic layer or chemical vapour deposition, a fragment of one or the product of its earlier exchanges, and the other a co-reactant, etchant, by-product or radical that it may meet. Such reactions run where doses overlap, and are only analogues of those on a surface. The reaction was listed by rule, so the same pair may react faster in another way, and its molecules may never have been made. Each is taken as a monomer, though some, such as BH3 and many of Al's, dimerise. Formulas show which atoms are joined, and no multiple bonds.", "method": {"program": "PySCF 2.15.1, in Gaussian basis sets with density fitting. Elements beyond Kr have scalar-relativistic core potentials, and lighter ones no relativity.", "search": "The learned potential OrbMol-v2 searched each molecule's shapes, conformers and spins. It sought the path from random guesses with the bonds half made, and by drawing the free molecules together, and followed each saddle down on both sides. Isomers of one complex are taken to interconvert freely.", "structures": "The lowest few forms of each molecule and the lowest path's saddles were relaxed in ωB97X-D3(BJ), in def2-TZVP with def2-SVP on C and H. So were that path's intermediates, and the reactants' complex and the deepest one where the potential binds them by over 34 kJ/mol, in one whole spin. That functional also gave the harmonic vibrations (by finite differences), the dipoles, the Mayer bond orders and the Hirshfeld charges, whose free atoms are spherical, spin-restricted Hartree–Fock ones.", "energies": "Single points on those structures in def2-TZVPD, with no counterpoise correction. ωB97M-V is the main method, and each molecule has the spin that is lowest in it. Open shells are unrestricted, and so is a singlet saddle, pair's complex or molecule with a partly filled d shell, where ωB97X-D3(BJ) finds that lower. Those states were tested for stability only in that functional, from which the others start. The d⁰ molecules of Cr, Ru and Os were tested too, unless a doubt says otherwise, but are taken as open shells only where all four functionals prefer that by 8 kJ/mol or more, since exact exchange favours it. Other singlet molecules are restricted and untested. r²SCAN has no exact exchange, and usually puts barriers too low. Spin–orbit coupling is left out, but for the levels of free O, OH and halogen atoms, which are from separate first-order PBE0 runs in our DFT code.", "thermal_terms": "Ideal gases at 1 bar, of rigid rotors with unscaled harmonic vibrations, each in one conformer. The entropy of modes under about 100 cm⁻¹ is damped by Grimme's formula. All the methods share these terms.", "rates": "Transition-state theory from the free reactants over each saddle, with Eckart's tunnelling. That is in series with their meeting, as hard spheres 5 Å across, and with the products' parting, by detailed balance with such a meeting (or for a single product, with its falling apart at kT/h). They're forward rates, in the limit of high pressure, with any complex in a steady state. An error of 10 kJ/mol changes one eightfold at 300 °C. The shared entropies' error can be tenfold too, and isn't in the spread."}, "known_errors": ["Against measurements on small molecules, ωB97M-V missed three of our five marks. Its reaction enthalpies are off by 7 kJ/mol on average (8%) in 27 cases with no transition metal, which passed, and by 20 (24%) in 14 with one, which missed. Its 16 rates of abstraction are off threefold on average, which passed. Its 12 other rates are off twentyfold, and their changes between like cases by 106%, which missed. The worst are its only two of transition metals: Ti(NMe2)4 with NH3 is ten million times too slow, for no known reason, and Fe(CO)4 with H2, which changes spin, 20,000 times too fast. Its 20 activation energies are off by 7 kJ/mol (42%), which missed. In that order CCSD(T), which lacks that Ti case, is off by 6%, 16%, elevenfold, eightfold and 21%. Four more cases have no calculated rate. Nearly all the rates are of silanes and germanes, and none is of Mo, W, Ru, Rh or Ir, nor of an exchange between centres, a silylation, an addition to an oxo or a transfer of O.", "In 47 random cases with a rate, most of them small, a separate search from other random starts gave one over ten times higher in 1 (2%), by 300,000 times, and over ten times lower in 2.", "DFT refines only the potential's lowest saddle for a stage, unless that fails. "], "molecules": {"V(N(CH3)2)4": {"spin": "doublet", "reacting_bonds": ["V–N 1.85 Å, order 0.95"], "charges_e": ["V +0.43"], "dipole_D": 0.0, "symmetry_number": 4}, "Si2H6": {"spin": "singlet", "reacting_bonds": ["Si–Si 2.33 Å, order 0.95"], "charges_e": ["Si +0.20"], "dipole_D": 0.0, "symmetry_number": 6}, "V(N(CH3)2)3(SiH3)": {"spin": "doublet", "reacting_bonds": ["V–Si 2.49 Å, order 0.87"], "charges_e": ["V +0.33"], "dipole_D": 3.3, "symmetry_number": 1}, "SiH3N(CH3)2": {"spin": "singlet", "reacting_bonds": ["Si–N 1.72 Å, order 1.11"], "charges_e": ["Si +0.34"], "dipole_D": 1.06, "symmetry_number": 1}}, "reaction_enthalpy_at_298_K_kJ_mol": {"ωB97M-V": 27.1, "PW6B95-D3(BJ)": 32.2, "PBE0-D3(BJ)": 35.6, "r²SCAN-D4": 40.8, "range": "13.7 kJ/mol, 40% of their mean size", "signs": "agree"}, "of_which_zero_point_kJ_mol": 2.0, "reaction_entropy_at_298_K_J_mol_K": 42.6, "ωB97M-V_reaction_free_energy_at_1_bar_kJ_mol": {"100 °C": 11.3, "200 °C": 7.4, "300 °C": 3.5, "400 °C": -0.3}, "paths": [{"whole_spin": "doublet", "tries": 200, "path": "The lowest found. A lower one may exist.", "stages": [{"saddle_between": "the reactants' complex and the products' complex, by descents in DFT", "imaginary_mode_cm-1": "241i", "enthalpy_over_the_free_reactants_at_298_K_kJ_mol": {"ωB97M-V": 97.0, "PW6B95-D3(BJ)": 75.9, "PBE0-D3(BJ)": 90.1, "r²SCAN-D4": 94.6, "range": "21.1 kJ/mol, 24% of their mean size", "signs": "agree"}, "of_which_zero_point_kJ_mol": 18.4, "entropy_at_298_K_J_mol_K": -219.2, "parting": ["V–N 2.23 Å, order 0.31", "Si–Si 2.52 Å, order 0.65"], "forming": ["V–Si 2.77 Å, order 0.42", "Si–N 1.85 Å, order 0.74"], "other_bonds_between_the_two": ["V–Si 2.66 Å, order 0.31", "V–H 2.21 Å, order 0.17"], "charge_on_the_first_reactants_atoms_e": 0.16, "spin_on_them": 0.99, "structure_Å": "V 0.00 0.00 0.00; C -1.02 0.75 -2.66; H -1.28 -0.31 -2.65; H -1.95 1.33 -2.85; H -0.35 0.93 -3.52; N -0.39 1.14 -1.42; C -0.05 2.55 -1.41; H 0.48 2.82 -0.49; H -0.95 3.19 -1.48; H 0.60 2.80 -2.27; C -2.72 -1.57 0.91; H -3.68 -1.44 1.44; H -2.90 -2.18 0.01; H -2.04 -2.13 1.57; N -2.14 -0.27 0.54; C -3.12 0.45 -0.28; H -2.76 1.46 -0.50; H -4.09 0.53 0.24; H -3.28 -0.08 -1.24; C 2.85 -0.53 0.66; H 3.16 -0.73 1.70; H 2.59 -1.49 0.19; H 3.73 -0.10 0.13; N 1.73 0.40 0.61; C 2.08 1.63 1.30; H 1.23 2.32 1.34; H 2.91 2.14 0.78; H 2.40 1.43 2.34; C 1.28 -1.43 -2.12; H 2.16 -2.08 -1.97; H 1.63 -0.40 -2.26; H 0.77 -1.76 -3.04; N 0.38 -1.50 -0.98; C -0.07 -2.85 -0.73; H -0.64 -3.25 -1.60; H -0.70 -2.91 0.16; H 0.79 -3.52 -0.57; Si -1.60 0.75 1.99; H -0.76 1.71 1.18; H -1.14 0.99 3.42; H -2.96 1.39 2.16; Si 0.12 -1.00 2.58; H -0.79 -1.66 3.58; H 1.13 -0.27 3.38; H 0.81 -2.17 1.94"}], "lowest_complexes_found": [{"what": "the products' complex", "enthalpy_over_the_free_reactants_at_298_K_kJ_mol": {"ωB97M-V": 11.1, "PW6B95-D3(BJ)": 16.3, "PBE0-D3(BJ)": 27.9, "r²SCAN-D4": 40.4, "range": "29.3 kJ/mol, 122% of their mean size", "signs": "agree"}, "entropy_at_298_K_J_mol_K": -203.8, "parting": ["V–N 2.19 Å, order 0.37", "Si–Si 4.91 Å, order 0.00"], "forming": ["V–Si 2.48 Å, order 0.96", "Si–N 1.86 Å, order 0.76"], "other_bonds_between_the_two": ["N–Si 2.01 Å, order 0.57"], "charge_on_the_first_reactants_atoms_e": 0.29, "spin_on_them": 1.03}]}], "rates": {"°C": [100, 200, 300, 400], "log10_rate_constant_cm3_per_molecule_and_s": {"ωB97M-V": [-31.3, -28.1, -26.0, -24.5], "PW6B95-D3(BJ)": [-28.3, -25.8, -24.1, -22.8], "PBE0-D3(BJ)": [-30.3, -27.4, -25.4, -23.9], "r²SCAN-D4": [-31.0, -27.9, -25.8, -24.3], "range": [3.0, 2.3, 1.9, 1.7]}, "ωB97M-V_log10_chance_per_collision": [-21.8, -18.7, -16.6, -15.1], "ωB97M-V_limited_at_300_°C_by": "a saddle", "ωB97M-V_tunnelling_factor_at_the_highest_saddle": [1.0, 1.0, 1.0, 1.0]}, "run_times": ["search over shapes, conformers and spins, with the learned potential OrbMol-v2, 2 runs (32 to 37 atoms): 177 to 221 s each on 16 vCPUs (AMD EPYC).", "ωB97X-D3(BJ) relaxations and vibrations, and single points in four functionals, in PySCF, 2 runs (32 to 37 atoms): 9,527 to 16,282 s each on 16 vCPUs (AMD EPYC, Intel Xeon).", "search over shapes, conformers and spins, with the learned potential OrbMol-v2, 2 runs (8 to 13 atoms): 16 to 20 s each on 4 vCPUs (AMD EPYC, Intel Xeon).", "ωB97X-D3(BJ) relaxations and vibrations, and single points in four functionals, in PySCF, 2 runs (8 to 13 atoms): 60 to 245 s each on 4 vCPUs (AMD EPYC).", "search for a reaction's path, with the learned potential OrbMol-v2 (45 atoms): 4,211 s on 16 vCPUs (AMD EPYC).", "ωB97X-D3(BJ) saddle search and vibrations, and single points in four functionals, in PySCF (45 atoms): 32,806 s on 32 vCPUs (Intel Xeon).", "ωB97X-D3(BJ) relaxation of a complex, its vibrations, and single points in four functionals, in PySCF (45 atoms): 19,002 s on 32 vCPUs (AMD EPYC).", "search for a reaction's path, with the learned potential OrbMol-v2 (45 atoms): 1,582 s on 32 vCPUs (Intel Xeon)."]}